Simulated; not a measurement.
{"formula": "SrSb2F12", "space_group": "P-1", "property": "infrared spectrum", "method": {"name": "r²SCAN+rVV10, from the harmonic vibrations at Γ and the Born charges, with the response to a field in r²SCAN", "program": "dft", "known_error": "In our tests of r²SCAN on 200 measured infrared and Raman lines of 41 crystals, half of the frequencies were within 1.6% and nine in ten within 7%, soft ones worst, but no intensity was compared with a measurement."}, "notes": ["By symmetry, the optical modes are 21Ag, seen in Raman spectra alone; and 21Au, seen in infrared spectra alone.", "Only a few kinds of bond are examined in naming a mode's motion, so it may also stretch others.", "The lines are at their harmonic, transverse frequencies. Stability away from Γ wasn't calculated. Intensities are areas, averaged over directions and for a mole of the formula as it's written. A relative one has the largest as 100, and is null where symmetry forbids the line. Only the main shares of the kinetic energy are given.", "The values leave out spin–orbit coupling.", "The remaining notes are on the crystal's structure and ground state.", "The gap of a halide in r²SCAN+rVV10 is typically 25 to 35% too narrow, by our tests."], "caution": "The crystal's structure or ground state is in some doubt; see the notes after the results.", "structure": {"cell": {"a": 4.785, "b": 4.815, "c": 8.762, "alpha": 100.92, "beta": 91.37, "gamma": 97.77}, "sites": [["Sr", "1a", 0, 0, 0], ["Sb", "2i", 0.4113, 0.3062, 0.7246], ["F", "2i", 0.1704, 0.9541, 0.717], ["F", "2i", 0.1295, 0.4531, 0.8615], ["F", "2i", 0.2404, 0.4049, 0.555], ["F", "2i", 0.3559, 0.3358, 0.2115], ["F", "2i", 0.3041, 0.8594, 0.3832], ["F", "2i", 0.4425, 0.7946, 0.0872]], "relaxed_in": "r²SCAN+rVV10", "starting_structure": "a guess, made by putting other elements into another crystal's structure, and relaxing or resizing it with learned potentials"}, "values": {"infrared_active_lines": 21, "strongest_line_cm-1": 619, "its_intensity_km_per_mol": 500, "total_intensity_km_per_mol": 2735, "highest_polar_longitudinal_frequency_cm-1": 725, "lines": [{"frequency_cm-1": 56, "symmetry": "Ag", "relative_intensity": null, "raman_active": true, "kinetic_energy": "Sb 51%, F 49%", "motion": "shifts SbF₆ groups"}, {"frequency_cm-1": 75, "symmetry": "Au", "relative_intensity": 8, "raman_active": false, "kinetic_energy": "Sr 48%, F 47%"}, {"frequency_cm-1": 83, "symmetry": "Ag", "relative_intensity": null, "raman_active": true, "kinetic_energy": "Sb 56%, F 44%", "motion": "shifts SbF₆ groups"}, {"frequency_cm-1": 84, "symmetry": "Au", "relative_intensity": 10, "raman_active": false, "kinetic_energy": "F 61%, Sr 36%", "motion": "turns SbF₆ groups"}, {"frequency_cm-1": 96, "symmetry": "Au", "relative_intensity": 21, "raman_active": false, "kinetic_energy": "Sr 72%, F 23%"}, {"frequency_cm-1": 103, "symmetry": "Ag", "relative_intensity": null, "raman_active": true, "kinetic_energy": "Sb 51%, F 49%", "motion": "shifts SbF₆ groups"}, {"frequency_cm-1": 109, "symmetry": "Ag", "relative_intensity": null, "raman_active": true, "kinetic_energy": "F 93%", "motion": "turns SbF₆ groups"}, {"frequency_cm-1": 124, "symmetry": "Au", "relative_intensity": 6, "raman_active": false, "kinetic_energy": "F 85%", "motion": "turns SbF₆ groups"}, {"frequency_cm-1": 134, "symmetry": "Au", "relative_intensity": 5, "raman_active": false, "kinetic_energy": "F 93%", "motion": "turns SbF₆ groups"}, {"frequency_cm-1": 141, "symmetry": "Ag", "relative_intensity": null, "raman_active": true, "kinetic_energy": "F 97%", "motion": "turns SbF₆ groups"}, {"frequency_cm-1": 153, "symmetry": "Au", "relative_intensity": 20, "raman_active": false, "kinetic_energy": "Sr 61%, F 35%"}, {"frequency_cm-1": 153, "symmetry": "Ag", "relative_intensity": null, "raman_active": true, "kinetic_energy": "F 100%", "motion": "turns SbF₆ groups"}, {"frequency_cm-1": 187, "symmetry": "Ag", "relative_intensity": null, "raman_active": true, "kinetic_energy": "F 98%", "motion": "bends SbF₆ groups"}, {"frequency_cm-1": 203, "symmetry": "Au", "relative_intensity": 0, "raman_active": false, "kinetic_energy": "F 94%", "motion": "bends SbF₆ groups"}, {"frequency_cm-1": 209, "symmetry": "Ag", "relative_intensity": null, "raman_active": true, "kinetic_energy": "F 99%", "motion": "bends SbF₆ groups"}, {"frequency_cm-1": 214, "symmetry": "Au", "relative_intensity": 2, "raman_active": false, "kinetic_energy": "F 93%", "motion": "bends SbF₆ groups"}, {"frequency_cm-1": 223, "symmetry": "Au", "relative_intensity": 0, "raman_active": false, "kinetic_energy": "F 93%", "motion": "bends SbF₆ groups"}, {"frequency_cm-1": 224, "symmetry": "Ag", "relative_intensity": null, "raman_active": true, "kinetic_energy": "F 99%", "motion": "bends SbF₆ groups"}, {"frequency_cm-1": 246, "symmetry": "Au", "relative_intensity": 35, "raman_active": false, "kinetic_energy": "F 78%, Sb 21%", "motion": "bends SbF₆ groups"}, {"frequency_cm-1": 249, "symmetry": "Au", "relative_intensity": 40, "raman_active": false, "kinetic_energy": "F 72%, Sb 26%", "motion": "bends SbF₆ groups"}, {"frequency_cm-1": 250, "symmetry": "Ag", "relative_intensity": null, "raman_active": true, "kinetic_energy": "F 75%, Sb 25%", "motion": "bends SbF₆ groups"}, {"frequency_cm-1": 254, "symmetry": "Au", "relative_intensity": 37, "raman_active": false, "kinetic_energy": "F 80%, Sb 20%", "motion": "bends SbF₆ groups"}, {"frequency_cm-1": 264, "symmetry": "Ag", "relative_intensity": null, "raman_active": true, "kinetic_energy": "F 86%", "motion": "bends SbF₆ groups"}, {"frequency_cm-1": 284, "symmetry": "Ag", "relative_intensity": null, "raman_active": true, "kinetic_energy": "F 94%", "motion": "bends SbF₆ groups"}, {"frequency_cm-1": 287, "symmetry": "Au", "relative_intensity": 12, "raman_active": false, "kinetic_energy": "F 95%", "motion": "bends SbF₆ groups"}, {"frequency_cm-1": 310, "symmetry": "Au", "relative_intensity": 35, "raman_active": false, "kinetic_energy": "F 89%", "motion": "bends SbF₆ groups"}, {"frequency_cm-1": 316, "symmetry": "Ag", "relative_intensity": null, "raman_active": true, "kinetic_energy": "F 99%", "motion": "bends SbF₆ groups"}, {"frequency_cm-1": 322, "symmetry": "Au", "relative_intensity": 6, "raman_active": false, "kinetic_energy": "F 98%", "motion": "bends SbF₆ groups"}, {"frequency_cm-1": 325, "symmetry": "Ag", "relative_intensity": null, "raman_active": true, "kinetic_energy": "F 95%", "motion": "bends SbF₆ groups"}, {"frequency_cm-1": 333, "symmetry": "Ag", "relative_intensity": null, "raman_active": true, "kinetic_energy": "F 86%", "motion": "bends SbF₆ groups"}, {"frequency_cm-1": 510, "symmetry": "Au", "relative_intensity": 31, "raman_active": false, "kinetic_energy": "F 96%", "motion": "stretches Sb–F antisymmetrically"}, {"frequency_cm-1": 522, "symmetry": "Ag", "relative_intensity": null, "raman_active": true, "kinetic_energy": "F 97%", "motion": "stretches Sb–F antisymmetrically"}, {"frequency_cm-1": 529, "symmetry": "Au", "relative_intensity": 23, "raman_active": false, "kinetic_energy": "F 97%", "motion": "stretches Sb–F antisymmetrically"}, {"frequency_cm-1": 541, "symmetry": "Ag", "relative_intensity": null, "raman_active": true, "kinetic_energy": "F 99%", "motion": "stretches Sb–F antisymmetrically"}, {"frequency_cm-1": 605, "symmetry": "Au", "relative_intensity": 42, "raman_active": false, "kinetic_energy": "F 95%", "motion": "stretches Sb–F"}, {"frequency_cm-1": 619, "symmetry": "Au", "relative_intensity": 100, "raman_active": false, "kinetic_energy": "F 81%, Sb 19%", "motion": "stretches Sb–F antisymmetrically"}, {"frequency_cm-1": 620, "symmetry": "Ag", "relative_intensity": null, "raman_active": true, "kinetic_energy": "F 83%, Sb 17%", "motion": "stretches Sb–F antisymmetrically"}, {"frequency_cm-1": 626, "symmetry": "Ag", "relative_intensity": null, "raman_active": true, "kinetic_energy": "F 94%", "motion": "stretches Sb–F"}, {"frequency_cm-1": 682, "symmetry": "Au", "relative_intensity": 56, "raman_active": false, "kinetic_energy": "F 87%", "motion": "stretches Sb–F antisymmetrically"}, {"frequency_cm-1": 683, "symmetry": "Ag", "relative_intensity": null, "raman_active": true, "kinetic_energy": "F 84%, Sb 16%", "motion": "stretches Sb–F antisymmetrically"}, {"frequency_cm-1": 694, "symmetry": "Au", "relative_intensity": 56, "raman_active": false, "kinetic_energy": "F 85%", "motion": "stretches Sb–F antisymmetrically"}, {"frequency_cm-1": 714, "symmetry": "Ag", "relative_intensity": null, "raman_active": true, "kinetic_energy": "F 81%, Sb 19%", "motion": "stretches Sb–F antisymmetrically"}]}, "ground_state": {"method": "r²SCAN+rVV10", "program": "dft", "energy_above_hull_meV_per_atom": 0, "magnetic_order": "none"}, "notes_on_the_results": {"notes": ["The Born charges, as means over directions and each element's atoms, are 2.57 for Sr, 4.14 for Sb and −0.90 for F. A line's dipole needn't follow from the mean Born charges, since their principal values run from −1.52 to −0.60 for F.", "The remaining notes are on the crystal's structure and ground state.", "The crystal's relaxation moved far from the starting structure."]}, "run_times": {"this_property": ["r²SCAN+rVV10 finite-difference Γ-point phonons with their ground state (15 atoms, 48 k-points): 76 s on 16 vCPUs (AMD EPYC).", "r²SCAN DFPT permittivity and Born charges with their ground state (15 atoms, 48 k-points, further k-points of its own for the field's response): 15 s on 16 vCPUs (AMD EPYC).", "Together these used 24 vCPU-minutes."]}}